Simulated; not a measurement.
{"material": "amorphous Si₇₅Al₁₆La₉ oxide", "family": "silicate, aluminate and oxynitride glasses", "design": {"Al": 16, "Mg": 0, "Sr": 0, "La": 9, "Y": 0, "Sc": 0, "Ta": 0, "Ti": 0, "nitrogen": 0}, "nominal_atomic_percent": {"Si": 26.09, "Al": 5.57, "La": 3.13, "O": 65.22}, "method": "One small cell of this glass, which a learned potential quenched from the melt. r²SCAN in the DFT code relaxed the atoms without spin, in a cell whose volume the potential had set, and HSE06 was run on the result. A gap lies between a cell's highest filled and lowest empty levels at Γ, so tail and defect states count. The formation energy is from the elements' crystals and O₂ and N₂ molecules, with no correction. The quench is many orders of magnitude faster than any real melt's, and the glass has no hydrogen or pores, so a deposited film may be denser or lighter. This composition may crystallise or unmix when it is really melted.", "check_against_measurements": "None of these values has been checked against measurements.", "atoms_in_the_cell": {"Al": 4, "La": 2, "O": 51, "Si": 21}, "shows_crystalline_order": false, "formation_energy_ev_per_atom": -2.994, "r2scan_gap_ev": 3.829, "hse06_gap_ev": 5.395, "relaxation": {"converged": true, "steps": 7, "energy_change_ev": -0.137, "largest_force_left_ev_per_angstrom": 0.043}, "structure_from_the_learned_potential": {"cubic_cell_side_angstrom": 10.489, "positions_angstrom": {"Al": [[0.426, 7.833, 0.176], [8.253, 7.454, 2.644], [8.98, 10.248, 7.097], [0.254, 6.46, 2.818]], "La": [[3.405, 9.047, 8.525], [6.832, 0.146, 9.912]], "O": [[3.248, 4.916, 5.115], [3.543, 10.328, 4.321], [5.419, 8.734, 2.775], [0.326, 2.449, 1.171], [8.902, 4.884, 10.107], [9.676, 3.987, 7.695], [6.214, 9.291, 5.21], [4.695, 0.333, 6.622], [3.003, 2.4, 1.08], [4.806, 6.952, 4.743], [1.555, 7.675, 9.318], [7.111, 4.132, 8.333], [9.09, 5.909, 2.165], [1.432, 5.367, 7.87], [1.721, 0.822, 2.682], [10.148, 7.269, 7.473], [8.374, 3.402, 1.622], [8.102, 8.833, 1.571], [1.305, 9.165, 4.094], [7.598, 6.681, 7.962], [4.466, 6.894, 1.146], [4.686, 4.28, 0.724], [8.761, 2.409, 9.685], [1.016, 3.706, 5.784], [5.51, 1.766, 0.158], [5.131, 2.514, 2.661], [5.65, 4.22, 4.597], [0.951, 5.649, 4.096], [1.84, 3.382, 3.254], [3.038, 9.108, 1.98], [1.06, 6.838, 1.405], [2.36, 7.748, 6.991], [9.607, 10.317, 3.19], [8.434, 9.139, 8.373], [4.976, 9.228, 0.094], [1.46, 2.719, 8.145], [9.521, 9.486, 5.655], [5.38, 5.523, 6.83], [5.472, 6.018, 9.366], [0.125, 9.452, 0.823], [7.169, 7.189, 3.897], [8.664, 0.802, 1.028], [7.33, 0.476, 7.026], [6.291, 1.52, 4.819], [2.082, 0.824, 6.365], [3.877, 2.312, 5.054], [6.844, 5.678, 1.133], [9.371, 7.339, 9.974], [10.244, 0.771, 7.665], [2.127, 0.247, 8.864], [9.761, 7.775, 3.576]], "Si": [[2.406, 9.959, 3.212], [1.725, 2.298, 2.048], [8.295, 4.95, 1.117], [9.258, 2.311, 0.78], [4.608, 2.7, 1.118], [6.211, 0.277, 5.887], [9.33, 9.907, 1.647], [4.474, 8.499, 1.481], [6.394, 5.594, 8.083], [0.791, 3.966, 7.364], [1.811, 4.399, 4.546], [3.477, 0.838, 5.597], [4.767, 5.422, 5.314], [1.235, 6.987, 7.835], [5.266, 2.671, 4.25], [10.186, 9.221, 4.255], [8.885, 7.572, 8.474], [1.305, 1.123, 7.807], [5.334, 5.711, 0.473], [8.618, 3.843, 8.88], [5.87, 8.06, 4.189]]}}, "structure_relaxed_by_dft": {"cubic_cell_side_angstrom": 10.489, "positions_angstrom": {"Al": [[0.456, 7.852, 0.201], [8.249, 7.485, 2.589], [8.959, 10.226, 7.087], [0.276, 6.483, 2.812]], "La": [[3.354, 9.039, 8.419], [6.823, 0.009, 10.117]], "O": [[3.227, 4.964, 5.143], [3.538, 10.34, 4.311], [5.418, 8.71, 2.763], [0.338, 2.492, 1.207], [8.952, 4.918, 10.06], [9.676, 3.994, 7.648], [6.231, 9.272, 5.185], [4.691, 0.31, 6.593], [3.003, 2.415, 1.038], [4.833, 6.947, 4.751], [1.548, 7.668, 9.305], [7.124, 4.124, 8.357], [9.109, 5.96, 2.108], [1.429, 5.356, 7.84], [1.75, 0.837, 2.675], [10.109, 7.243, 7.524], [8.381, 3.461, 1.574], [8.077, 8.931, 1.573], [1.306, 9.164, 4.073], [7.57, 6.689, 8.041], [4.446, 6.834, 1.181], [4.786, 4.226, 0.721], [8.842, 2.438, 9.674], [1.046, 3.669, 5.775], [5.511, 1.685, 0.22], [5.062, 2.491, 2.682], [5.619, 4.215, 4.596], [0.914, 5.646, 4.116], [1.899, 3.407, 3.248], [3.037, 9.084, 1.981], [1.105, 6.851, 1.414], [2.291, 7.745, 6.948], [9.6, 10.364, 3.239], [8.394, 9.147, 8.388], [4.98, 9.145, 0.107], [1.441, 2.702, 8.144], [9.547, 9.422, 5.676], [5.399, 5.523, 6.832], [5.432, 5.986, 9.36], [0.128, 9.463, 0.875], [7.184, 7.18, 3.853], [8.693, 0.853, 1.058], [7.343, 0.473, 6.947], [6.252, 1.507, 4.787], [2.079, 0.775, 6.386], [3.848, 2.321, 5.085], [6.874, 5.746, 1.075], [9.361, 7.417, 10.033], [10.224, 0.755, 7.651], [2.088, 0.228, 8.892], [9.765, 7.829, 3.5]], "Si": [[2.407, 9.956, 3.202], [1.75, 2.321, 2.051], [8.324, 5.008, 1.058], [9.28, 2.353, 0.776], [4.609, 2.667, 1.129], [6.202, 0.267, 5.849], [9.357, 9.959, 1.693], [4.456, 8.444, 1.491], [6.393, 5.577, 8.103], [0.797, 3.953, 7.346], [1.809, 4.412, 4.549], [3.459, 0.838, 5.598], [4.763, 5.422, 5.324], [1.202, 6.974, 7.835], [5.226, 2.669, 4.265], [10.19, 9.233, 4.259], [8.864, 7.587, 8.528], [1.28, 1.107, 7.819], [5.343, 5.693, 0.467], [8.651, 3.857, 8.861], [5.89, 8.04, 4.173]]}}, "run_times": ["a learned potential's quench at 7 K/ps in LAMMPS, 4 melts to a run, 4 runs (400 to 402 atoms): 3,915 to 5,135 s each on 4 vCPUs (AMD EPYC).", "a learned potential's quench of 6 small cells in LAMMPS (78 atoms): 195 s on 4 vCPUs (AMD EPYC).", "r²SCAN relaxation, 6 runs (78 to 83 atoms): 27 to 88 s each on 16 vCPUs (AMD EPYC, Intel Xeon).", "r²SCAN single point, 6 runs (78 to 83 atoms): 6 to 21 s each on 16 vCPUs (AMD EPYC, Intel Xeon).", "HSE06 single point, 6 runs (78 to 83 atoms): 17 to 38 s each on 16 vCPUs (AMD EPYC, Intel Xeon)."]}